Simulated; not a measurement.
{"formula": "Ca8NiAu2", "space_group": "C2/m", "property": "plasma frequency and Fermi velocity", "method": {"name": "r²SCAN", "program": "The DFT code and BoltzTraP2 26.3.1", "known_error": "In our tests on 28 metals, its plasma frequencies missed the measured ones by 13% in the median and were mostly too high, most of all in the magnets Fe and FeSn, at 1.7 and 2.6 times the measured."}, "notes": ["BoltzTraP2 interpolated the bands from 3355 irreducible k-points. The sums over the Fermi surface are at 300 K, without spin–orbit coupling. The plasma frequency is Drude's, unscreened. All electrons are taken to have one mean free path λ, which isn't calculated. Correlations that make electrons heavier are left out."], "values": {"plasma_frequency_eV": 2.47, "rms_fermi_velocity_1e5_m_per_s": 3.46, "resistivity_times_mean_free_path_1e-16_ohm_m2": 30.0, "lowest_plasma_frequency_eV": 2.12, "highest_plasma_frequency_eV": 2.7, "resistivity_times_mean_free_path_along_best_axis_1e-16_ohm_m2": 25.6, "resistivity_times_mean_free_path_along_worst_axis_1e-16_ohm_m2": 38.2}, "structure": {"cell": {"a": 12.554, "b": 9.087, "c": 6.796, "beta": 107.73}, "sites": [["Ca", "4i", 0.1309, 0, 0.7469], ["Ca", "4i", 0.4203, 0, 0.2192], ["Ca", "8j", 0.145, 0.2013, 0.2481], ["Ni", "2a", 0, 0, 0], ["Au", "4i", 0.3204, 0, 0.5678]], "relaxed_in": "r²SCAN", "starting_structure": "a guess, made by putting other elements into a known structure and scaling its cell"}, "ground_state": {"method": "r²SCAN", "program": "dft", "energy_above_hull_meV_per_atom": 52, "magnetic_order": "none"}, "notes_on_the_results": {"notes": ["The plasma frequency is 2.70 eV at 22° from [101], 2.55 at 13° from [10−1] and 2.12 along b, with a root mean square of 2.47. On their own k-mesh, these sums have 0.65 states per eV and atom at the Fermi level.", "The resistivity times λ is 25.6 × 10⁻¹⁶ Ω m² at 28° from the normal to the ab plane, 28.9 at 4° from [10−1] and 38.2 along b, with a harmonic mean of 30.0."]}, "run_times": {"this_property": ["r²SCAN single point with band energies, 11 runs (11 atoms, 147 k-points): from 17 s (bands at 60 k-points) to 69 s (bands at 1,118 k-points) on 16 vCPUs (AMD EPYC), summing to 8.0 min.", "BoltzTraP2, band interpolation and Boltzmann transport, 4 runs (11 atoms): from 2 s (6 bands, 60 irreducible k-points) to 7 s (7 bands, 1,208 irreducible k-points) on 4 vCPUs (Intel Xeon), summing to 15 s.", "BoltzTraP2, band interpolation and Boltzmann transport (11 atoms, 7 bands, 3,355 irreducible k-points): 25 s on 32 vCPUs (AMD EPYC).", "Together these used 2.4 vCPU-hours."]}}